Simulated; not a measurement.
{"material": "Pnma NiSi(001) on R-3c Ga₂O₃(01-12)", "family": "metals on semiconductors and insulators", "design": {"substrate": "Ga2O3 R-3c", "film": "NiSi", "fit": 1}, "method": "One abrupt interface between two stoichiometric slabs in vacuum, at 0 K, with the film strained to the substrate. Indices are on the axes of each space group's standard setting. Each crystal was relaxed beforehand in r²SCAN+rVV10 in VASP. The learned potential PET-MAD ranked its faces and endings, and with D3 chose the arrangement, and but for magnetic metals and some other magnets set the film's thinning and inner displacements and each slab's far face, which DFT holds as they are. r²SCAN+rVV10 in our DFT code (PAW, 480 eV, dipole correction) relaxed up to 6 Å on each side of the interface, and the same atoms of each slab alone, for up to three pairs of endings. The values are those of the pair with the highest work of separation less the cost of its two cuts, which is the potential's less what the bare slabs gain in DFT. Band edges are those of the unstrained bulk crystals in HSE06, plus any spin–orbit shift from r²SCAN in VASP, lined up by the atoms' potentials in each slab's middle, and followed to the interface along any field there.", "check_against_measurements": {"summary": "The barriers were compared with published measurements on 249 pairs, whatever face was measured and with a pair's two barriers related by its measured gap, and were 0.45 eV off for electrons and 0.53 for holes (root mean square), with the largest misses on wide gaps. Their differences between two substrates under one metal beat predicting none, though for electrons only narrowly without the gaps of over 5 eV, but those between two metals on one substrate didn't: they were 0.44 eV off against 0.38, though 70% of those measured at 0.2 eV or more had the right sign. The works were compared with those of 62 pairs, mostly from liquid drops on ceramics or glass and then raised by 28% (the median by which the solid metals' calculated surface energies exceed their liquids' measured surface tensions), and were 0.76 J/m² too high on average, most of all on nitrides, SiC and diamond, and their differences were worse than predicting none (1.04 against 0.54 J/m²). The dipole is unchecked. Where two metals' barriers were calculated to differ by 0.65 eV or more, the measured difference was typically a third of that, so a ranking of metals is the calculation's, and may not hold in real contacts. The 25 electron barriers that were calculated at 0.6 eV or less, with 1.5 eV or more for holes, were 0.5 eV too low on average. About a fifth of the library was added after this comparison: most of its magnets, ordered alloys and semimetals, every crystal of over 24 atoms, and those with Pr, Nd or a noble gas. Eleven electron barriers with those metals, seven of them Cr's, were then 0.77 eV off, or 0.43 without Cr on BN, which was 2.2 eV too low. Three more were stopped unfinished.", "properties": {"electron barrier": {"bar": "missed, with an error in a change of substrate of 0.63 eV, against a bar of 0.40 and 1.31 for predicting no change", "least_change_taken_as_resolved": "0.65 eV"}, "hole barrier": {"bar": "missed, with an error in a change of substrate of 0.80 eV, against a bar of 0.40 and 1.71 for predicting no change", "least_change_taken_as_resolved": "0.8 eV"}}, "failed": {"a barrier's change between two metals on one substrate": "an error of 0.44 eV, against a bar of 0.40 and 0.38 for predicting no change", "work of separation": "an error in a change of 1.04 J/m², against a bar of 0.45 and 0.54 for predicting no change"}}, "warnings": ["Nothing tests whether the two crystals would react, or whether this interface could be grown. Other faces, endings or oxygen contents can give very different values."], "substrate": {"formula": "Ga2O3", "space_group": "R-3c", "lattice_lengths_A": [4.985, 4.985, 13.421], "face": "(01-12)", "cells_in_the_ending": 1, "outer_planes_before_relaxing": "O₂, Ga₂ at 0.3 Å, O₂ at 1.1 Å, Ga₂ at 1.9 Å", "hse06_gap_eV": 4.63, "r2scan_rvv10_gap_without_spin_orbit_coupling_eV": 3.53, "spin_orbit_coupling_included": true, "bare_ionisation_energy_eV": 8.15, "bare_electron_affinity_eV": 3.52}, "film": {"formula": "NiSi", "space_group": "Pnma", "lattice_lengths_A": [5.109, 3.329, 5.567], "face": "(001)", "cells_in_the_ending": 1, "outer_planes_before_relaxing": "Si, Ni at 0.6 Å, Ni at 1.3 Å, Si at 1.9 Å", "note": "The lattice lengths are the unstrained crystal's, and the bare levels the strained film's.", "bare_work_function_eV": 4.52}, "fit": "3 cells of NiSi(001) on 2 of Ga₂O₃(01-12), with [100] along [01-1-1], in 53.0 Å² and 160 atoms; the film is strained by +4.1% and −0.1% in the plane and −1.8% along its normal", "values": {"electron_barrier_eV": 0.9, "hole_barrier_eV": 3.74, "work_of_separation_J_per_m2": 1.95, "shortest_distance_across_A": 1.69, "interface_dipole_eV": 0.11}, "standard_errors": {}, "definitions": {"electron_barrier_eV": "The substrate's conduction edge less the Fermi level.", "hole_barrier_eV": "The Fermi level less the substrate's valence edge.", "work_of_separation_J_per_m2": "The energy to part the interface into two relaxed slabs, with the film still strained.", "shortest_distance_across_A": "The shortest distance between an atom of the substrate and one of the film.", "interface_dipole_eV": "How far joining raises the film's levels against the substrate's, from where a common vacuum level puts them."}, "search": ["the learned potential PET-MAD, with D3's dispersion, relaxed 32 placings, and has a work of separation of 2.03 J/m² for this one", "Ga₂O₃ ends, before relaxing and in one cell of its face, in O₂, Ga₂ at 0.3 Å, O₂ at 1.1 Å, Ga₂ at 1.9 Å", "NiSi ends, before relaxing and in one cell of its face, in Si, Ni at 0.6 Å, Ni at 1.3 Å, Si at 1.9 Å"], "other_endings": [], "bonding": "shortest distance across 1.69 Å (Si–O, the film's atom first); contacts within 1.17 times their covalent radii and 0.7 Å of both atoms' shortest: Si–O 5.7 per nm² at 1.69–1.72 Å, Ni–O 1.9 per nm² at 2.05 Å, Ni–Ga 5.7 per nm² at 2.29–2.75 Å, Si–Ga 1.9 per nm² at 2.38 Å", "structure": {"cell_A": [[0.0, 5.32, 0.0], [-9.971, 0.0, 0.0], [0.0, 0.0, 44.8]], "symbols": "O O Ga Ga O O Ga Ga O O O O Ga Ga O O Ga Ga O O O O Ga Ga O O Ga Ga O O O O Ga Ga O O Ga Ga O O O O Ga Ga O O Ga Ga O O O O Ga Ga O O Ga Ga O O O O Ga Ga O O Ga Ga O O O O Ga Ga O O Ga Ga O O O O Ga Ga O O Ga Ga O O O O Ga Ga O O Ga Ga O O Si Ni Ni Si Si Ni Ni Si Si Ni Ni Si Si Ni Ni Si Si Ni Ni Si Si Ni Ni Si Si Ni Ni Si Si Ni Ni Si Si Ni Ni Si Si Ni Ni Si Si Ni Ni Si Si Ni Ni Si Si Ni Ni Si Si Ni Ni Si Si Ni Ni Si", "substrate_atoms": 100, "positions_from_the_learned_potential_A": [[-4.25, 3.52, 7.02], [-3.22, 0.87, 7.02], [-2.67, 2.64, 7.45], [-9.79, 5.3, 7.45], [-0.96, 1.43, 8.01], [-1.53, 4.09, 8.01], [-0.04, 2.93, 8.82], [-2.45, 0.27, 8.82], [-3.27, 2.19, 9.25], [-4.2, 4.85, 9.25], [-1.72, 0.43, 10.61], [-0.77, 3.09, 10.61], [-9.97, 4.99, 10.98], [-2.49, 2.33, 10.98], [-3.47, 3.79, 11.73], [-4.01, 1.13, 11.73], [-2.49, 5.26, 12.5], [-0.0, 2.6, 12.5], [-0.76, 4.5, 12.84], [-1.74, 1.84, 12.84], [-4.23, 2.76, 14.26], [-3.25, 0.1, 14.26], [-2.49, 2.0, 14.6], [-0.0, 4.66, 14.6], [-0.98, 0.81, 15.37], [-1.51, 3.47, 15.37], [-0.0, 2.28, 16.13], [-2.49, 4.94, 16.13], [-3.25, 1.52, 16.47], [-4.23, 4.18, 16.47], [-1.74, 5.1, 17.89], [-0.76, 2.44, 17.89], [-0.0, 4.33, 18.23], [-2.49, 1.67, 18.23], [-3.46, 3.14, 19.03], [-4.0, 0.48, 19.01], [-2.47, 4.62, 19.77], [-0.03, 1.96, 19.75], [-0.73, 3.86, 20.14], [-1.73, 1.18, 20.14], [-4.2, 2.15, 21.53], [-3.24, 4.82, 21.53], [-2.44, 1.29, 21.92], [-9.93, 4.0, 21.9], [-0.96, 0.13, 22.76], [-1.5, 2.81, 22.67], [-0.01, 1.7, 23.53], [-2.02, 4.28, 23.9], [-3.33, 0.92, 23.79], [-4.69, 2.91, 24.29], [-9.24, 3.52, 7.02], [-8.21, 0.87, 7.02], [-7.65, 2.64, 7.45], [-4.81, 5.3, 7.45], [-5.94, 1.43, 8.01], [-6.52, 4.09, 8.01], [-5.03, 2.93, 8.82], [-7.43, 0.27, 8.82], [-8.26, 2.19, 9.25], [-9.19, 4.85, 9.25], [-6.71, 0.43, 10.61], [-5.75, 3.09, 10.61], [-4.98, 4.99, 10.98], [-7.48, 2.33, 10.98], [-8.46, 3.79, 11.73], [-8.99, 1.13, 11.73], [-7.48, 5.26, 12.5], [-4.99, 2.6, 12.5], [-5.74, 4.5, 12.84], [-6.72, 1.84, 12.84], [-9.21, 2.76, 14.26], [-8.23, 0.1, 14.26], [-7.48, 2.0, 14.6], [-4.99, 4.66, 14.6], [-5.97, 0.81, 15.37], [-6.5, 3.47, 15.37], [-4.99, 2.28, 16.13], [-7.48, 4.94, 16.13], [-8.23, 1.52, 16.47], [-9.21, 4.18, 16.47], [-6.72, 5.1, 17.89], [-5.74, 2.44, 17.89], [-4.99, 4.33, 18.23], [-7.48, 1.67, 18.23], [-8.45, 3.12, 19.04], [-8.99, 0.48, 19.02], [-7.49, 4.61, 19.74], [-4.98, 1.94, 19.7], [-5.75, 3.83, 20.06], [-6.68, 1.15, 20.12], [-9.29, 2.07, 21.57], [-8.2, 4.79, 21.55], [-7.61, 1.31, 21.78], [-4.89, 4.01, 21.7], [-5.87, 5.19, 22.76], [-6.55, 2.68, 22.51], [-5.13, 1.52, 23.08], [-7.36, 4.15, 23.6], [-7.99, 0.87, 23.9], [-9.14, 3.55, 23.74], [-3.97, 4.61, 37.78], [-2.31, 0.8, 37.43], [-2.31, 3.52, 36.76], [-3.98, 1.89, 36.31], [-2.31, 5.28, 35.29], [-3.98, 3.62, 34.78], [-3.98, 0.99, 34.1], [-2.31, 2.66, 33.52], [-3.98, 4.56, 32.62], [-2.31, 0.92, 32.06], [-2.31, 3.58, 31.36], [-3.98, 1.9, 30.8], [-2.37, 5.3, 29.86], [-4.06, 3.63, 29.32], [-4.09, 0.93, 28.67], [-2.36, 2.64, 28.18], [-4.09, 4.46, 27.05], [-2.49, 0.86, 26.78], [-2.23, 3.48, 26.05], [-3.61, 1.92, 25.13], [-7.3, 4.61, 37.78], [-5.64, 0.8, 37.43], [-5.64, 3.52, 36.76], [-7.3, 1.89, 36.31], [-5.64, 5.28, 35.29], [-7.3, 3.62, 34.78], [-7.3, 0.99, 34.1], [-5.64, 2.66, 33.52], [-7.3, 4.56, 32.62], [-5.64, 0.92, 32.06], [-5.64, 3.58, 31.36], [-7.3, 1.9, 30.8], [-5.63, 5.31, 29.96], [-7.22, 3.64, 29.31], [-7.16, 0.97, 28.67], [-5.62, 2.63, 27.93], [-7.22, 4.63, 27.07], [-5.47, 0.89, 26.47], [-6.02, 3.41, 25.71], [-7.43, 1.54, 25.39], [-0.65, 4.61, 37.78], [-8.96, 0.8, 37.43], [-8.96, 3.52, 36.76], [-0.65, 1.89, 36.31], [-8.96, 5.28, 35.29], [-0.65, 3.62, 34.78], [-0.65, 0.99, 34.1], [-8.96, 2.66, 33.52], [-0.65, 4.56, 32.62], [-8.96, 0.92, 32.06], [-8.96, 3.58, 31.36], [-0.65, 1.9, 30.8], [-8.92, 0.01, 29.84], [-0.64, 3.66, 29.35], [-0.7, 0.97, 28.68], [-8.92, 2.67, 28.15], [-0.61, 4.57, 27.12], [-8.92, 0.83, 26.91], [-8.86, 3.43, 25.97], [-0.65, 1.77, 25.82]], "relaxed_positions_A": [[-4.25, 3.52, 7.02], [-3.22, 0.87, 7.02], [-2.67, 2.64, 7.45], [-9.79, 5.3, 7.45], [-0.96, 1.43, 8.01], [-1.53, 4.09, 8.01], [-0.04, 2.93, 8.82], [-2.45, 0.27, 8.82], [-3.27, 2.19, 9.25], [-4.2, 4.85, 9.25], [-1.72, 0.43, 10.61], [-0.77, 3.09, 10.61], [-9.97, 4.99, 10.98], [-2.49, 2.33, 10.98], [-3.47, 3.79, 11.73], [-4.01, 1.13, 11.73], [-2.49, 5.26, 12.5], [0.0, 2.6, 12.5], [-0.76, 4.5, 12.84], [-1.74, 1.84, 12.84], [-4.23, 2.76, 14.26], [-3.25, 0.1, 14.26], [-2.49, 2.0, 14.6], [0.0, 4.66, 14.6], [-0.98, 0.81, 15.37], [-1.51, 3.47, 15.37], [0.0, 2.28, 16.13], [-2.49, 4.94, 16.13], [-3.25, 1.52, 16.47], [-4.23, 4.18, 16.47], [-1.74, 5.1, 17.89], [-0.76, 2.44, 17.89], [0.0, 4.33, 18.23], [-2.49, 1.67, 18.23], [-3.46, 3.15, 19.0], [-4.0, 0.49, 18.98], [-2.47, 4.61, 19.79], [-0.02, 1.95, 19.77], [-0.73, 3.86, 20.12], [-1.73, 1.18, 20.13], [-4.2, 2.15, 21.5], [-3.28, 4.83, 21.52], [-2.44, 1.29, 21.94], [-9.9, 4.0, 21.89], [-0.96, 0.13, 22.74], [-1.49, 2.82, 22.63], [0.01, 1.71, 23.52], [-1.96, 4.24, 23.92], [-3.35, 0.98, 23.79], [-4.66, 3.01, 24.22], [-9.24, 3.52, 7.02], [-8.21, 0.87, 7.02], [-7.65, 2.64, 7.45], [-4.81, 5.3, 7.45], [-5.94, 1.43, 8.01], [-6.52, 4.09, 8.01], [-5.03, 2.93, 8.82], [-7.43, 0.27, 8.82], [-8.26, 2.19, 9.25], [-9.19, 4.85, 9.25], [-6.71, 0.43, 10.61], [-5.75, 3.09, 10.61], [-4.98, 4.99, 10.98], [-7.48, 2.33, 10.98], [-8.46, 3.79, 11.73], [-8.99, 1.13, 11.73], [-7.48, 5.26, 12.5], [-4.99, 2.6, 12.5], [-5.74, 4.5, 12.84], [-6.72, 1.84, 12.84], [-9.21, 2.76, 14.26], [-8.23, 0.1, 14.26], [-7.48, 2.0, 14.6], [-4.99, 4.66, 14.6], [-5.97, 0.81, 15.37], [-6.5, 3.47, 15.37], [-4.99, 2.28, 16.13], [-7.48, 4.94, 16.13], [-8.23, 1.52, 16.47], [-9.21, 4.18, 16.47], [-6.72, 5.1, 17.89], [-5.74, 2.44, 17.89], [-4.99, 4.33, 18.23], [-7.48, 1.67, 18.23], [-8.45, 3.13, 19.0], [-9.0, 0.5, 18.98], [-7.49, 4.61, 19.74], [-4.98, 1.94, 19.71], [-5.74, 3.84, 20.05], [-6.69, 1.17, 20.1], [-9.26, 2.08, 21.55], [-8.23, 4.81, 21.48], [-7.59, 1.28, 21.81], [-4.93, 4.0, 21.73], [-5.92, 5.25, 22.71], [-6.53, 2.71, 22.48], [-5.11, 1.54, 23.08], [-7.31, 4.11, 23.7], [-7.99, 0.93, 23.87], [-9.13, 3.57, 23.72], [-3.96, 4.61, 37.83], [-2.3, 0.8, 37.48], [-2.3, 3.52, 36.81], [-3.96, 1.89, 36.36], [-2.3, 5.28, 35.34], [-3.96, 3.62, 34.83], [-3.96, 1.0, 34.15], [-2.3, 2.67, 33.57], [-3.96, 4.57, 32.67], [-2.3, 0.93, 32.12], [-2.3, 3.59, 31.41], [-3.96, 1.91, 30.85], [-2.34, 5.31, 29.91], [-4.03, 3.63, 29.33], [-4.04, 0.95, 28.7], [-2.32, 2.66, 28.18], [-4.06, 4.48, 27.05], [-2.49, 0.9, 26.76], [-2.21, 3.5, 26.08], [-3.62, 2.03, 25.12], [-7.28, 4.61, 37.83], [-5.62, 0.8, 37.48], [-5.62, 3.52, 36.81], [-7.28, 1.89, 36.36], [-5.62, 5.28, 35.34], [-7.28, 3.62, 34.83], [-7.28, 1.0, 34.15], [-5.62, 2.67, 33.57], [-7.28, 4.57, 32.67], [-5.62, 0.93, 32.12], [-5.62, 3.59, 31.41], [-7.28, 1.91, 30.85], [-5.61, 5.32, 29.99], [-7.23, 3.65, 29.33], [-7.17, 0.99, 28.72], [-5.62, 2.63, 27.95], [-7.18, 4.71, 27.08], [-5.41, 0.93, 26.46], [-5.97, 3.45, 25.74], [-7.39, 1.53, 25.37], [-0.63, 4.61, 37.83], [-8.94, 0.8, 37.48], [-8.94, 3.52, 36.81], [-0.64, 1.89, 36.36], [-8.95, 5.28, 35.34], [-0.64, 3.62, 34.83], [-0.64, 1.0, 34.15], [-8.94, 2.67, 33.57], [-0.64, 4.57, 32.67], [-8.94, 0.93, 32.12], [-8.95, 3.59, 31.41], [-0.64, 1.91, 30.85], [-8.91, 0.02, 29.9], [-0.6, 3.66, 29.37], [-0.69, 0.97, 28.71], [-8.9, 2.67, 28.12], [-0.57, 4.58, 27.11], [-8.92, 0.86, 26.87], [-8.73, 3.46, 25.97], [-0.64, 1.86, 25.8]], "largest_force_eV_per_A": 0.045}, "notes_on_the_results": {"known_limit": "The crystals have begun to react or mix, which the values include, where atoms have lost at least half of their shortest bonds to their own crystal and are bonded to the other: 1 O of Ga₂O₃ (from Ga to Si). Against measurements of liquid metals on crystals with a gap, this method's works of separation did worse than predicting no change. They are those of ideal, clean faces, and can be many times the measured ones, above all on diamond, SiC and nitrides. Our DFT code often warns that a k-mesh, which is shifted off Γ, lacks the crystal's symmetry. For 107 bulk crystals with that warning, the HSE06 gaps were within 0.1 eV of VASP's. Its effect on the slabs is untested."}, "run_times": ["structure search with the learned potential PET-MAD and D3 (160 atoms): 542 s on 16 vCPUs (AMD EPYC).", "r²SCAN+rVV10 potentials and edges of a bulk crystal in our DFT code (10 atoms): 5 s on 16 vCPUs (AMD EPYC).", "HSE06 band edges of a bulk crystal in our DFT code (10 atoms): 7 s on 16 vCPUs (AMD EPYC).", "r²SCAN+rVV10 relaxation of a slab in our DFT code, 3 runs (60 to 160 atoms): 75 to 495 s each on 16 vCPUs (AMD EPYC).", "r²SCAN+rVV10 single point of a slab in our DFT code, 3 runs (60 to 160 atoms): 46 to 504 s each on 16 vCPUs (AMD EPYC, Intel Xeon)."]}